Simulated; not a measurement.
{"material": "Fd-3m ZrW₂(110) on Cc Cu₂GeS₃(010)", "family": "metals on semiconductors and insulators", "design": {"substrate": "Cu2GeS3", "film": "ZrW2", "fit": 1}, "method": "One abrupt interface between two stoichiometric slabs in vacuum, at 0 K, with the film strained to the substrate. Indices are on the axes of each space group's standard setting. Each crystal was relaxed beforehand in r²SCAN+rVV10 in VASP. The learned potential PET-MAD ranked its faces and endings, and with D3 chose the arrangement, and but for magnetic metals and some other magnets set the film's thinning and inner displacements and each slab's far face, which DFT holds as they are. r²SCAN+rVV10 in our DFT code (PAW, 480 eV, dipole correction) relaxed up to 6 Å on each side of the interface, and the same atoms of each slab alone, for up to three pairs of endings. The values are those of the pair with the highest work of separation less the cost of its two cuts, which is the potential's less what the bare slabs gain in DFT. Band edges are those of the unstrained bulk crystals in HSE06, plus any spin–orbit shift from r²SCAN in VASP, lined up by the atoms' potentials in each slab's middle, and followed to the interface along any field there.", "check_against_measurements": {"summary": "The barriers were compared with published measurements on 249 pairs, whatever face was measured and with a pair's two barriers related by its measured gap, and were 0.45 eV off for electrons and 0.53 for holes (root mean square), with the largest misses on wide gaps. Their differences between two substrates under one metal beat predicting none, though for electrons only narrowly without the gaps of over 5 eV, but those between two metals on one substrate didn't: they were 0.44 eV off against 0.38, though 70% of those measured at 0.2 eV or more had the right sign. The works were compared with those of 62 pairs, mostly from liquid drops on ceramics or glass and then raised by 28% (the median by which the solid metals' calculated surface energies exceed their liquids' measured surface tensions), and were 0.76 J/m² too high on average, most of all on nitrides, SiC and diamond, and their differences were worse than predicting none (1.04 against 0.54 J/m²). The dipole is unchecked. Where two metals' barriers were calculated to differ by 0.65 eV or more, the measured difference was typically a third of that, so a ranking of metals is the calculation's, and may not hold in real contacts. The 25 electron barriers that were calculated at 0.6 eV or less, with 1.5 eV or more for holes, were 0.5 eV too low on average. About a fifth of the library was added after this comparison: most of its magnets, ordered alloys and semimetals, every crystal of over 24 atoms, and those with Pr, Nd or a noble gas. Eleven electron barriers with those metals, seven of them Cr's, were then 0.77 eV off, or 0.43 without Cr on BN, which was 2.2 eV too low. Three more were stopped unfinished.", "properties": {"electron barrier": {"bar": "missed, with an error in a change of substrate of 0.63 eV, against a bar of 0.40 and 1.31 for predicting no change", "least_change_taken_as_resolved": "0.65 eV"}, "hole barrier": {"bar": "missed, with an error in a change of substrate of 0.80 eV, against a bar of 0.40 and 1.71 for predicting no change", "least_change_taken_as_resolved": "0.8 eV"}}, "failed": {"a barrier's change between two metals on one substrate": "an error of 0.44 eV, against a bar of 0.40 and 0.38 for predicting no change", "work of separation": "an error in a change of 1.04 J/m², against a bar of 0.45 and 0.54 for predicting no change"}}, "known_limit": "Against measurements of liquid metals on crystals with a gap, this method's works of separation did worse than predicting no change. They are those of ideal, clean faces, and can be many times the measured ones, above all on diamond, SiC and nitrides. Our DFT code often warns that a k-mesh, which is shifted off Γ, lacks the crystal's symmetry. For 107 bulk crystals with that warning, the HSE06 gaps were within 0.1 eV of VASP's. Its effect on the slabs is untested.", "warnings": ["Nothing tests how far the two crystals would react in time, or whether this interface could be grown. Other faces, endings or oxygen contents can give very different values."], "caution": "Some of these results are doubtful; see the notes after them.", "substrate": {"formula": "Cu2GeS3", "space_group": "Cc", "lattice_lengths_A": [6.401, 11.17, 6.419], "face": "(010)", "cells_in_the_ending": 1, "outer_planes_before_relaxing": "CuGeS₂, Cu₂S₂ at 1.9 Å", "on_the_relaxed_bare_face": "each element's outermost atom lies at a depth of 0.0 Å for S, 0.7 Å for Ge and 0.8 Å for Cu", "hse06_gap_eV": 1.23, "r2scan_rvv10_gap_without_spin_orbit_coupling_eV": 0.46, "spin_orbit_coupling_included": true, "bare_ionisation_energy_eV": 5.76, "bare_electron_affinity_eV": 4.53}, "film": {"formula": "ZrW2", "space_group": "Fd-3m", "lattice_lengths_A": [7.607, 7.607, 7.607], "face": "(110)", "cells_in_the_ending": 1, "outer_planes_before_relaxing": "W, Zr₂W₂ at 1.3 Å, W₂ at 2.7 Å (the cut goes through a plane of W₂, and leaves it partly filled, with W)", "on_the_relaxed_bare_face": "each element's outermost atom lies at a depth of 0.0 Å for W and 1.1 Å for Zr", "note": "The lattice lengths are the unstrained crystal's, and the bare levels the strained film's.", "bare_work_function_eV": 4.15}, "fit": "2 cells of ZrW₂(110) on 2 of Cu₂GeS₃(010), with [001] along [101], in 77.7 Å² and 156 atoms; the film is strained by −2.2% and −3.0% in the plane and +1.9% along its normal", "values": {"electron_barrier_eV": 0.24, "hole_barrier_eV": 0.99, "work_of_separation_J_per_m2": 3.52, "shortest_distance_across_A": 2.31, "interface_dipole_eV": -0.62}, "standard_errors": {"work_of_separation_J_per_m2": 0.03, "electron_barrier_eV": 0.27, "hole_barrier_eV": 0.27, "interface_dipole_eV": 0.45}, "definitions": {"electron_barrier_eV": "The substrate's conduction edge less the Fermi level.", "hole_barrier_eV": "The Fermi level less the substrate's valence edge.", "work_of_separation_J_per_m2": "The energy to part the interface into two relaxed slabs, with the film still strained.", "shortest_distance_across_A": "The shortest distance between an atom of the substrate and one of the film.", "interface_dipole_eV": "How far joining raises the film's levels against the substrate's, from where a common vacuum level puts them.", "standard_errors": "Rough allowances for tied endings, a field in a slab, charge in r²SCAN's bands or a semimetal's gap on the k-mesh. They aren't statistical, and leave out the method's own error."}, "search": ["the learned potential PET-MAD, with D3's dispersion, relaxed 32 placings of 3 pairs of endings, and has a work of separation of 3.71 J/m² for this one", "Cu₂GeS₃ ends, before relaxing and in one cell of its face, in CuGeS₂, Cu₂S₂ at 1.9 Å", "ZrW₂ ends, before relaxing and in one cell of its face, in W, Zr₂W₂ at 1.3 Å, W₂ at 2.7 Å (the cut goes through a plane of W₂, and leaves it partly filled, with W)"], "other_endings": ["in the same DFT with ZrW₂ ending in W₂, Zr₂W₂ at 1.3 Å, W₂ at 2.7 Å, which ranks 0.05 J/m² behind: electron barrier 0.60 eV, hole barrier 0.63 eV, dipole −1.43 eV and work of separation 3.46 J/m², with a bare work function of 3.70 eV for ZrW₂ and W–S nearest across (its joined cell's furthest atom, of Ge, moved 2.30 Å; less sure, for charge in r²SCAN's own bands, a rearranged joined cell and the start of a reaction or of mixing)", "in the same DFT with ZrW₂ ending in Zr₂W₂, W₂ at 1.3 Å, Zr₂W₂ at 2.7 Å, which ranks 0.19 J/m² behind: electron barrier 0.29 eV, hole barrier 0.94 eV, dipole −0.58 eV and work of separation 3.30 J/m², with a bare work function of 4.25 eV for ZrW₂ and W–S nearest across (its joined cell's furthest atom, of S, moved 1.64 Å; less sure, for a rearranged joined cell and the start of a reaction or of mixing)", "another pair of endings ties with the first, in this ranking or in the potential's alone, so its values could have come first"], "bonding": "shortest distance across 2.31 Å (W–S, the film's atom first); contacts within 1.17 times their covalent radii and 0.7 Å of both atoms' shortest: W–S 11.6 per nm² at 2.31–2.69 Å, Zr–S 7.7 per nm² at 2.55–2.87 Å, W–Ge 9.0 per nm² at 2.59–2.77 Å, W–Cu 10.3 per nm² at 2.67–2.98 Å, Zr–Cu 5.2 per nm² at 2.68–3.02 Å, Zr–Ge 5.2 per nm² at 2.79–3.12 Å", "structure": {"cell_A": [[-4.305, 6.067, 0.0], [-8.496, -6.067, 0.0], [0.0, 0.0, 48.0]], "symbols": "S S Cu Ge S Cu Cu S Ge Cu S S S S Cu Ge S Cu Cu S Ge Cu S S S S Cu Ge S Cu Cu S Ge Cu S S S S Cu Ge S Cu Cu S Ge Cu S S S S Cu Ge S Cu Cu S Ge Cu S S S S Cu Ge S Cu Cu S Ge Cu S S S S Cu Ge S Cu Cu S Ge Cu S S S S Cu Ge S Cu Cu S Ge Cu S S W Zr Zr W W W W Zr Zr W W W W Zr Zr W W W W Zr Zr W W W W Zr Zr W W W W Zr Zr W W W W Zr Zr W W W W Zr Zr W W W W Zr Zr W W W W Zr Zr W W W", "substrate_atoms": 96, "positions_from_the_learned_potential_A": [[-10.55, -0.78, 6.6], [-8.42, -3.73, 6.7], [-12.37, 0.24, 7.39], [-10.28, -2.81, 7.29], [-3.15, 2.24, 8.65], [-9.63, -0.06, 8.6], [-5.32, 2.99, 8.68], [-7.44, -0.78, 8.75], [-4.22, 5.94, 10.53], [-10.64, -3.03, 10.56], [-10.6, -0.74, 10.56], [-8.49, -3.85, 10.57], [-7.45, -0.81, 12.42], [-3.15, 2.28, 12.44], [-9.6, -0.0, 12.45], [-5.26, 2.92, 12.48], [-8.47, -3.8, 14.26], [-12.77, -0.0, 14.27], [-10.62, -3.04, 14.32], [-10.63, -0.77, 14.32], [-9.51, -0.12, 16.11], [-5.35, 3.03, 16.14], [-7.4, -0.76, 16.14], [-3.2, 2.22, 16.17], [-10.65, -0.81, 18.01], [-8.45, -3.79, 18.03], [-4.3, 6.07, 18.04], [-10.56, -3.15, 18.06], [-3.18, 2.26, 19.85], [-9.57, -0.0, 19.86], [-5.32, 3.03, 19.9], [-7.43, -0.77, 19.91], [-12.71, -0.12, 21.7], [-2.15, 3.03, 21.72], [-10.6, -0.76, 21.73], [-8.5, -3.84, 21.75], [-7.46, -0.79, 23.6], [-3.12, 2.33, 23.65], [-9.66, -0.08, 23.69], [-5.24, 2.9, 23.67], [-8.58, -3.88, 25.35], [-12.47, -0.07, 25.16], [-10.66, -2.95, 25.62], [-10.43, -0.71, 25.7], [-10.2, -0.3, 28.14], [-5.86, 2.85, 27.95], [-7.7, -0.66, 27.13], [-3.64, 2.46, 27.27], [-4.15, -0.78, 6.6], [-6.32, 2.34, 6.7], [-5.97, 0.24, 7.39], [-8.18, 3.26, 7.29], [-9.55, 2.24, 8.65], [-3.23, -0.06, 8.6], [-7.41, -3.08, 8.68], [-5.34, 5.29, 8.75], [-6.32, -0.13, 10.53], [-4.24, -3.03, 10.56], [-4.2, -0.74, 10.56], [-6.39, 2.22, 10.57], [-5.35, 5.26, 12.42], [-9.55, 2.28, 12.44], [-3.2, -0.0, 12.45], [-7.36, -3.15, 12.48], [-6.38, 2.26, 14.26], [-6.37, -0.0, 14.27], [-8.52, 3.03, 14.32], [-4.22, -0.77, 14.32], [-3.11, -0.12, 16.11], [-7.45, -3.03, 16.14], [-5.3, 5.31, 16.14], [-9.6, 2.22, 16.17], [-4.25, -0.81, 18.01], [-6.35, 2.28, 18.03], [-6.4, -0.0, 18.04], [-8.46, 2.92, 18.06], [-9.58, 2.26, 19.85], [-3.17, -0.0, 19.86], [-7.42, -3.04, 19.9], [-5.33, 5.3, 19.91], [-6.31, -0.12, 21.7], [-8.55, 3.03, 21.72], [-4.2, -0.76, 21.73], [-6.4, 2.22, 21.75], [-5.36, 5.24, 23.6], [-9.63, 2.19, 23.52], [-3.14, 0.08, 23.54], [-7.38, -3.12, 23.62], [-6.35, 2.27, 25.48], [-6.27, -0.02, 25.48], [-8.45, 2.99, 25.15], [-4.2, -0.85, 25.32], [-3.34, -0.66, 27.37], [-7.6, -3.72, 27.28], [-4.6, 5.53, 27.44], [-8.81, 2.43, 27.41], [-5.93, -1.55, 41.4], [-7.5, 0.66, 40.21], [-8.53, -2.38, 40.19], [-3.74, -2.35, 40.33], [-5.89, -3.89, 40.33], [-5.95, 2.99, 39.01], [-5.91, -1.58, 38.89], [-7.48, -3.87, 37.57], [-8.6, 2.21, 37.58], [-8.07, -0.81, 37.57], [-5.93, 0.72, 37.56], [-5.91, -1.58, 36.2], [-5.94, 2.98, 36.19], [-7.52, 0.7, 34.83], [-4.32, 0.7, 34.83], [-3.77, -2.34, 34.83], [-5.9, -3.85, 34.83], [-5.94, 2.97, 33.47], [-5.91, -1.59, 33.45], [-3.25, -0.83, 32.08], [-8.6, 2.22, 32.08], [-8.04, -0.83, 32.07], [-5.93, 0.69, 32.08], [-5.91, -1.56, 30.68], [-5.93, 2.95, 30.7], [-7.56, 0.7, 29.33], [-4.37, 0.71, 29.45], [-3.69, -2.39, 29.38], [-5.93, -3.89, 29.34], [-5.76, -1.58, 27.94], [-1.69, 1.49, 41.4], [-3.25, 3.7, 40.21], [-4.29, 0.65, 40.19], [-7.99, -5.38, 40.33], [-1.64, -0.85, 40.33], [-10.2, -0.04, 39.01], [-1.66, 1.45, 38.89], [-3.23, -0.84, 37.57], [-4.35, 5.24, 37.58], [-3.82, 2.23, 37.57], [-10.18, -2.31, 37.56], [-1.66, 1.45, 36.2], [-10.19, -0.06, 36.19], [-3.28, 3.73, 34.83], [-8.57, -2.34, 34.83], [-8.02, -5.37, 34.83], [-1.65, -0.82, 34.83], [-10.18, -0.06, 33.46], [-1.66, 1.45, 33.46], [-7.5, -3.84, 32.08], [-4.36, 5.26, 32.1], [-3.81, 2.22, 32.09], [-10.17, -2.34, 32.08], [-1.69, 1.48, 30.69], [-10.18, -0.05, 30.78], [-3.29, 3.79, 29.38], [-8.56, -2.35, 29.38], [-8.0, -5.35, 29.4], [-1.66, -0.87, 29.43], [-1.71, 1.38, 27.99]], "relaxed_positions_A": [[-10.55, -0.78, 6.6], [-8.42, -3.73, 6.7], [-12.37, 0.24, 7.39], [-10.28, -2.81, 7.29], [-3.15, 2.24, 8.65], [-9.63, -0.06, 8.6], [-5.32, 2.99, 8.68], [-7.44, -0.78, 8.75], [-4.22, 5.94, 10.53], [-10.64, -3.03, 10.56], [-10.6, -0.74, 10.56], [-8.49, -3.85, 10.57], [-7.45, -0.81, 12.42], [-3.15, 2.28, 12.44], [-9.6, -0.0, 12.45], [-5.26, 2.92, 12.48], [-8.47, -3.8, 14.26], [-12.77, -0.0, 14.27], [-10.62, -3.04, 14.32], [-10.63, -0.77, 14.32], [-9.51, -0.12, 16.11], [-5.35, 3.03, 16.14], [-7.4, -0.76, 16.14], [-3.2, 2.22, 16.17], [-10.65, -0.81, 18.01], [-8.45, -3.79, 18.03], [-4.3, 6.07, 18.04], [-10.56, -3.15, 18.06], [-3.18, 2.26, 19.85], [-9.57, -0.0, 19.86], [-5.32, 3.03, 19.9], [-7.43, -0.77, 19.91], [-12.71, -0.12, 21.7], [-2.15, 3.03, 21.72], [-10.6, -0.76, 21.73], [-8.5, -3.84, 21.75], [-7.49, -0.79, 23.57], [-3.11, 2.28, 23.65], [-9.64, -0.06, 23.67], [-5.22, 2.91, 23.65], [-8.55, -3.88, 25.42], [-12.47, -0.08, 25.24], [-10.63, -2.94, 25.58], [-10.4, -0.7, 25.67], [-10.07, -0.21, 28.16], [-5.65, 2.85, 28.13], [-7.65, -0.76, 27.18], [-3.53, 2.49, 27.31], [-4.15, -0.78, 6.6], [-6.32, 2.34, 6.7], [-5.97, 0.24, 7.39], [-8.18, 3.26, 7.29], [-9.55, 2.24, 8.65], [-3.23, -0.06, 8.6], [-7.41, -3.08, 8.68], [-5.34, 5.29, 8.75], [-6.32, -0.13, 10.53], [-4.24, -3.03, 10.56], [-4.2, -0.74, 10.56], [-6.39, 2.22, 10.57], [-5.35, 5.26, 12.42], [-9.55, 2.28, 12.44], [-3.2, -0.0, 12.45], [-7.36, -3.15, 12.48], [-6.38, 2.26, 14.26], [-6.37, -0.0, 14.27], [-8.52, 3.03, 14.32], [-4.22, -0.77, 14.32], [-3.11, -0.12, 16.11], [-7.45, -3.03, 16.14], [-5.3, 5.31, 16.14], [-9.6, 2.22, 16.17], [-4.25, -0.81, 18.01], [-6.35, 2.28, 18.03], [-6.4, -0.0, 18.04], [-8.46, 2.92, 18.06], [-9.58, 2.26, 19.85], [-3.17, -0.0, 19.86], [-7.42, -3.04, 19.9], [-5.33, 5.3, 19.91], [-6.31, -0.12, 21.7], [-8.55, 3.03, 21.72], [-4.2, -0.76, 21.73], [-6.4, 2.22, 21.75], [-5.36, 5.25, 23.63], [-9.6, 2.2, 23.53], [-3.2, 0.02, 23.62], [-7.38, -3.13, 23.65], [-6.33, 2.39, 25.47], [-6.46, 0.13, 25.4], [-8.47, 3.06, 25.17], [-4.41, -0.81, 25.48], [-3.02, -0.59, 27.31], [-7.47, -3.6, 27.32], [-4.39, 5.56, 27.58], [-8.65, 2.46, 27.43], [-5.75, -1.46, 41.48], [-7.32, 0.76, 40.29], [-8.35, -2.29, 40.27], [-3.56, -2.26, 40.41], [-5.71, -3.8, 40.41], [-5.77, 3.08, 39.09], [-5.72, -1.49, 38.97], [-7.3, -3.78, 37.65], [-8.41, 2.3, 37.67], [-7.89, -0.72, 37.65], [-5.74, 0.81, 37.65], [-5.73, -1.49, 36.28], [-5.76, 3.07, 36.27], [-7.34, 0.79, 34.91], [-4.14, 0.79, 34.91], [-3.59, -2.24, 34.91], [-5.71, -3.76, 34.91], [-5.76, 3.05, 33.55], [-5.72, -1.49, 33.52], [-3.05, -0.75, 32.14], [-8.43, 2.32, 32.13], [-7.85, -0.74, 32.13], [-5.74, 0.77, 32.12], [-5.74, -1.49, 30.72], [-5.75, 3.04, 30.79], [-7.37, 0.77, 29.37], [-4.16, 0.74, 29.48], [-3.53, -2.29, 29.36], [-5.74, -3.78, 29.37], [-5.55, -1.47, 27.83], [-1.5, 1.58, 41.48], [-3.07, 3.79, 40.29], [-4.1, 0.74, 40.27], [-7.81, -5.29, 40.41], [-1.46, -0.76, 40.41], [-10.01, 0.05, 39.09], [-1.47, 1.55, 38.97], [-3.05, -0.75, 37.65], [-4.16, 5.33, 37.67], [-3.64, 2.32, 37.65], [-9.99, -2.22, 37.65], [-1.48, 1.54, 36.28], [-10.01, 0.03, 36.27], [-3.09, 3.82, 34.91], [-8.39, -2.24, 34.91], [-7.84, -5.28, 34.91], [-1.47, -0.73, 34.91], [-10.0, 0.04, 33.54], [-1.49, 1.56, 33.53], [-7.3, -3.76, 32.15], [-4.19, 5.37, 32.16], [-3.62, 2.3, 32.14], [-9.99, -2.24, 32.15], [-1.5, 1.58, 30.73], [-10.0, 0.04, 30.82], [-3.12, 3.88, 29.42], [-8.37, -2.23, 29.44], [-7.83, -5.21, 29.46], [-1.49, -0.79, 29.51], [-1.54, 1.44, 27.97]], "largest_force_eV_per_A": 0.078}, "notes_on_the_results": {"warnings": ["The Fermi level has reached r²SCAN's own conduction band, whose carriers hold it back, so the barriers are less sure. The edges are read just behind the relaxed atoms.", "The crystals have begun to react or mix, and the values include that. These atoms have lost at least half of their shortest bonds to their own crystal, and are bonded to the other: 1 Ge of Cu₂GeS₃ (from S to W) and 2 S of Cu₂GeS₃ (from Cu to W)."]}, "run_times": ["structure search with the learned potential PET-MAD and D3 (156 atoms): 592 s on 16 vCPUs (AMD EPYC).", "r²SCAN+rVV10 potentials and edges of a bulk crystal in our DFT code (12 atoms): 20 s on 16 vCPUs (AMD EPYC).", "HSE06 band edges of a bulk crystal in our DFT code (12 atoms): 51 s on 16 vCPUs (AMD EPYC).", "r²SCAN+rVV10 relaxation of a slab in our DFT code, 7 runs (60 to 156 atoms): 80 to 1,675 s each on 16 vCPUs (AMD EPYC).", "r²SCAN+rVV10 single point of a slab in our DFT code, 3 runs (156 atoms): 226 to 405 s each on 60 vCPUs (AMD EPYC, Intel Xeon).", "r²SCAN+rVV10 single point of a slab in our DFT code, 4 runs (60 to 96 atoms): 39 to 187 s each on 16 vCPUs (AMD EPYC, Intel Xeon)."]}